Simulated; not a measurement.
{"series": "Selective deposition: Hf(MeCp)₂Me₂ [dimethylbis(methylcyclopentadienyl)hafnium] on a layer of each inhibitor on amorphous Si₃N₄ with 4.3 NH₂ and 4.3 NH per nm²", "what_changes": "the inhibitor", "about": "These values are gathered from the members' own records, and the series may have further members that aren't given here. A pair of members is compared in the methods that have both. The methods disagree on it if two put it in opposite orders, each by more than any stated margin, and it's otherwise too close to tell if one is within that margin. Signs are counted likewise. A percentage is null where the mean size is within the margin. Agreement between methods doesn't show that they're right.", "quantities": [{"quantity": "the whole precursor's adsorption energy on the full layer, in eV", "methods_and_checks": ["Plane-wave PAW DFT on slabs in the DFT code. Learned potentials proposed the structures, r²SCAN+rVV10 converged them, and any other method is a single point on those. Energies have no zero-point terms. Each member has the fastest of its searched reactions, by transition-state theory at 250 °C and 10 Pa, so the sort can change along the series. A product can fall back until its by-product leaves, or until a further step uses it up, which is assumed to take a second. An H atom that splits off an arriving molecule on a metal is assumed not to return. The layer is one packing in a small periodic cell, on an ideal slab, and a missing molecule repeats in every cell. A real layer has a range of gaps, and boundaries and dirt, and can spread aside to make room. A co-reactant can also change it, as by hydrolysing a silane's remaining ligands. So these numbers don't say whether a real film grows. No barrier in a layer has been checked against a measurement. Forty cases on layers were searched again, from another seed and with twice the effort. In r²SCAN+rVV10, 76 bound states moved by 0.06 eV on average (5% of the binding), and three were lower by 0.2 to 0.9 eV. 126 reactions' tops moved by 0.15 eV (13% of their mean distance from the gas's level): 12 were lower by 0.2 to 1.3 eV, and 14 higher by 0.2 to 1.0. So the fastest rate at 250 °C moved over a hundredfold on 17 of 75 faces. Both searches share their potentials and their rules for sites, and can miss the same path. These are calculated steps on ideal slabs, and no forecast of whether or where a film grows, even where the methods agree. A rule that we built on such steps called 22 of 50 published cases of selective deposition rightly (44%), where always saying “no selectivity” gets 25."], "members": [{"member": "AcOH [acetic acid]", "r²SCAN+rVV10": -0.93, "rev-vdW-DF2": -0.83, "optB88-vdW": -1.21, "HSE06-D3(BJ)": -0.99, "ωB97M-V": -1.07}, {"member": "Hacac [acetylacetone (enol)]", "r²SCAN+rVV10": -0.77, "rev-vdW-DF2": -0.69, "optB88-vdW": -0.98, "HSE06-D3(BJ)": -0.79, "ωB97M-V": -0.88}], "agreement": {"margin": 0.1, "all methods": {"on_each_member's_sign": {"agree": 2, "disagree": 0}, "on_each_pair's_order": {"agree": 1, "disagree": 0}}, "rev-vdW-DF2 against r²SCAN+rVV10": {"on_each_member's_sign": {"agree": 2, "disagree": 0}, "on_each_pair's_order": {"agree": 1, "disagree": 0}, "mean_difference": 0.09, "mean_absolute_difference_as_percent_of_the_mean_size": 10.6, "mean_absolute_difference_in_changes_between_members_as_percent_of_their_mean_size": 12.5}, "optB88-vdW against r²SCAN+rVV10": {"on_each_member's_sign": {"agree": 2, "disagree": 0}, "on_each_pair's_order": {"agree": 1, "disagree": 0}, "mean_difference": -0.245, "mean_absolute_difference_as_percent_of_the_mean_size": 28.8, "mean_absolute_difference_in_changes_between_members_as_percent_of_their_mean_size": 43.7}, "HSE06-D3(BJ) against r²SCAN+rVV10": {"on_each_member's_sign": {"agree": 2, "disagree": 0}, "on_each_pair's_order": {"agree": 1, "disagree": 0}, "mean_difference": -0.04, "mean_absolute_difference_as_percent_of_the_mean_size": 4.7, "mean_absolute_difference_in_changes_between_members_as_percent_of_their_mean_size": 25.0}, "ωB97M-V against r²SCAN+rVV10": {"on_each_member's_sign": {"agree": 2, "disagree": 0}, "on_each_pair's_order": {"agree": 1, "disagree": 0}, "mean_difference": -0.125, "mean_absolute_difference_as_percent_of_the_mean_size": 14.7, "mean_absolute_difference_in_changes_between_members_as_percent_of_their_mean_size": 18.8}}}, {"quantity": "the energy of the fastest reaction's top on the full layer, from the reactants, in eV", "methods_and_checks": ["Plane-wave PAW DFT on slabs in the DFT code. Learned potentials proposed the structures, r²SCAN+rVV10 converged them, and any other method is a single point on those. Energies have no zero-point terms. Each member has the fastest of its searched reactions, by transition-state theory at 250 °C and 10 Pa, so the sort can change along the series. A product can fall back until its by-product leaves, or until a further step uses it up, which is assumed to take a second. An H atom that splits off an arriving molecule on a metal is assumed not to return. The layer is one packing in a small periodic cell, on an ideal slab, and a missing molecule repeats in every cell. A real layer has a range of gaps, and boundaries and dirt, and can spread aside to make room. A co-reactant can also change it, as by hydrolysing a silane's remaining ligands. So these numbers don't say whether a real film grows. No barrier in a layer has been checked against a measurement. Forty cases on layers were searched again, from another seed and with twice the effort. In r²SCAN+rVV10, 76 bound states moved by 0.06 eV on average (5% of the binding), and three were lower by 0.2 to 0.9 eV. 126 reactions' tops moved by 0.15 eV (13% of their mean distance from the gas's level): 12 were lower by 0.2 to 1.3 eV, and 14 higher by 0.2 to 1.0. So the fastest rate at 250 °C moved over a hundredfold on 17 of 75 faces. Both searches share their potentials and their rules for sites, and can miss the same path. These are calculated steps on ideal slabs, and no forecast of whether or where a film grows, even where the methods agree. A rule that we built on such steps called 22 of 50 published cases of selective deposition rightly (44%), where always saying “no selectivity” gets 25."], "members": [{"member": "AcOH [acetic acid]", "note": "N–H* + Hf(MeCp)₂Me₂ → N–Hf(MeCp)₂Me* + CH₄.", "r²SCAN+rVV10": 1.63, "rev-vdW-DF2": 1.87, "optB88-vdW": 1.52, "HSE06-D3(BJ)": 1.79, "ωB97M-V": 1.54}, {"member": "Hacac [acetylacetone (enol)]", "note": "[C₅H₇O₂]* + Hf(MeCp)₂Me₂ → Me* + [C₅H₇O₂]Hf(MeCp)₂Me, where the inhibitor's group is in square brackets. Its top is a constrained structure, and no saddle.", "r²SCAN+rVV10": 3.52, "rev-vdW-DF2": 3.66, "optB88-vdW": 3.36, "HSE06-D3(BJ)": 3.62, "ωB97M-V": 3.39}], "agreement": {"margin": 0.1, "all methods": {"on_each_member's_sign": {"agree": 2, "disagree": 0}, "on_each_pair's_order": {"agree": 1, "disagree": 0}}, "rev-vdW-DF2 against r²SCAN+rVV10": {"on_each_member's_sign": {"agree": 2, "disagree": 0}, "on_each_pair's_order": {"agree": 1, "disagree": 0}, "mean_difference": 0.19, "mean_absolute_difference_as_percent_of_the_mean_size": 7.4, "mean_absolute_difference_in_changes_between_members_as_percent_of_their_mean_size": 5.3}, "optB88-vdW against r²SCAN+rVV10": {"on_each_member's_sign": {"agree": 2, "disagree": 0}, "on_each_pair's_order": {"agree": 1, "disagree": 0}, "mean_difference": -0.135, "mean_absolute_difference_as_percent_of_the_mean_size": 5.2, "mean_absolute_difference_in_changes_between_members_as_percent_of_their_mean_size": 2.6}, "HSE06-D3(BJ) against r²SCAN+rVV10": {"on_each_member's_sign": {"agree": 2, "disagree": 0}, "on_each_pair's_order": {"agree": 1, "disagree": 0}, "mean_difference": 0.13, "mean_absolute_difference_as_percent_of_the_mean_size": 5.0, "mean_absolute_difference_in_changes_between_members_as_percent_of_their_mean_size": 3.2}, "ωB97M-V against r²SCAN+rVV10": {"on_each_member's_sign": {"agree": 2, "disagree": 0}, "on_each_pair's_order": {"agree": 1, "disagree": 0}, "mean_difference": -0.11, "mean_absolute_difference_as_percent_of_the_mean_size": 4.3, "mean_absolute_difference_in_changes_between_members_as_percent_of_their_mean_size": 2.1}}}, {"quantity": "the whole precursor's adsorption energy on the layer with one molecule missing, in eV", "methods_and_checks": ["Plane-wave PAW DFT on slabs in the DFT code. Learned potentials proposed the structures, r²SCAN+rVV10 converged them, and any other method is a single point on those. Energies have no zero-point terms. Each member has the fastest of its searched reactions, by transition-state theory at 250 °C and 10 Pa, so the sort can change along the series. A product can fall back until its by-product leaves, or until a further step uses it up, which is assumed to take a second. An H atom that splits off an arriving molecule on a metal is assumed not to return. The layer is one packing in a small periodic cell, on an ideal slab, and a missing molecule repeats in every cell. A real layer has a range of gaps, and boundaries and dirt, and can spread aside to make room. A co-reactant can also change it, as by hydrolysing a silane's remaining ligands. So these numbers don't say whether a real film grows. No barrier in a layer has been checked against a measurement. Forty cases on layers were searched again, from another seed and with twice the effort. In r²SCAN+rVV10, 76 bound states moved by 0.06 eV on average (5% of the binding), and three were lower by 0.2 to 0.9 eV. 126 reactions' tops moved by 0.15 eV (13% of their mean distance from the gas's level): 12 were lower by 0.2 to 1.3 eV, and 14 higher by 0.2 to 1.0. So the fastest rate at 250 °C moved over a hundredfold on 17 of 75 faces. Both searches share their potentials and their rules for sites, and can miss the same path. These are calculated steps on ideal slabs, and no forecast of whether or where a film grows, even where the methods agree. A rule that we built on such steps called 22 of 50 published cases of selective deposition rightly (44%), where always saying “no selectivity” gets 25."], "members": [{"member": "AcOH [acetic acid]", "r²SCAN+rVV10": -0.98, "rev-vdW-DF2": -0.84, "optB88-vdW": -1.24, "HSE06-D3(BJ)": -0.98, "ωB97M-V": -1.13}, {"member": "Hacac [acetylacetone (enol)]", "r²SCAN+rVV10": -0.9, "rev-vdW-DF2": -0.81, "optB88-vdW": -1.17, "HSE06-D3(BJ)": -0.93, "ωB97M-V": -1.05}], "agreement": {"margin": 0.1, "all methods": {"on_each_member's_sign": {"agree": 2, "disagree": 0}, "on_each_pair's_order": {"agree": 0, "disagree": 0, "too_close_to_tell": 1}}, "rev-vdW-DF2 against r²SCAN+rVV10": {"on_each_member's_sign": {"agree": 2, "disagree": 0}, "on_each_pair's_order": {"agree": 0, "disagree": 0, "too_close_to_tell": 1}, "mean_difference": 0.115, "mean_absolute_difference_as_percent_of_the_mean_size": 12.2, "mean_absolute_difference_in_changes_between_members_as_percent_of_their_mean_size": null}, "optB88-vdW against r²SCAN+rVV10": {"on_each_member's_sign": {"agree": 2, "disagree": 0}, "on_each_pair's_order": {"agree": 0, "disagree": 0, "too_close_to_tell": 1}, "mean_difference": -0.265, "mean_absolute_difference_as_percent_of_the_mean_size": 28.2, "mean_absolute_difference_in_changes_between_members_as_percent_of_their_mean_size": null}, "HSE06-D3(BJ) against r²SCAN+rVV10": {"on_each_member's_sign": {"agree": 2, "disagree": 0}, "on_each_pair's_order": {"agree": 0, "disagree": 0, "too_close_to_tell": 1}, "mean_difference": -0.015, "mean_absolute_difference_as_percent_of_the_mean_size": 1.6, "mean_absolute_difference_in_changes_between_members_as_percent_of_their_mean_size": null}, "ωB97M-V against r²SCAN+rVV10": {"on_each_member's_sign": {"agree": 2, "disagree": 0}, "on_each_pair's_order": {"agree": 0, "disagree": 0, "too_close_to_tell": 1}, "mean_difference": -0.15, "mean_absolute_difference_as_percent_of_the_mean_size": 16.0, "mean_absolute_difference_in_changes_between_members_as_percent_of_their_mean_size": null}}}, {"quantity": "the energy of the fastest reaction's top on the layer with one molecule missing, from the reactants, in eV", "methods_and_checks": ["Plane-wave PAW DFT on slabs in the DFT code. Learned potentials proposed the structures, r²SCAN+rVV10 converged them, and any other method is a single point on those. Energies have no zero-point terms. Each member has the fastest of its searched reactions, by transition-state theory at 250 °C and 10 Pa, so the sort can change along the series. A product can fall back until its by-product leaves, or until a further step uses it up, which is assumed to take a second. An H atom that splits off an arriving molecule on a metal is assumed not to return. The layer is one packing in a small periodic cell, on an ideal slab, and a missing molecule repeats in every cell. A real layer has a range of gaps, and boundaries and dirt, and can spread aside to make room. A co-reactant can also change it, as by hydrolysing a silane's remaining ligands. So these numbers don't say whether a real film grows. No barrier in a layer has been checked against a measurement. Forty cases on layers were searched again, from another seed and with twice the effort. In r²SCAN+rVV10, 76 bound states moved by 0.06 eV on average (5% of the binding), and three were lower by 0.2 to 0.9 eV. 126 reactions' tops moved by 0.15 eV (13% of their mean distance from the gas's level): 12 were lower by 0.2 to 1.3 eV, and 14 higher by 0.2 to 1.0. So the fastest rate at 250 °C moved over a hundredfold on 17 of 75 faces. Both searches share their potentials and their rules for sites, and can miss the same path. These are calculated steps on ideal slabs, and no forecast of whether or where a film grows, even where the methods agree. A rule that we built on such steps called 22 of 50 published cases of selective deposition rightly (44%), where always saying “no selectivity” gets 25."], "members": [{"member": "AcOH [acetic acid]", "note": "N–H* + Hf(MeCp)₂Me₂ → N–Hf(MeCp)₂Me* + CH₄.", "r²SCAN+rVV10": 0.92, "rev-vdW-DF2": 1.03, "optB88-vdW": 0.67, "HSE06-D3(BJ)": 0.95, "ωB97M-V": 0.88}, {"member": "Hacac [acetylacetone (enol)]", "note": "N–H* + Hf(MeCp)₂Me₂ → N–Hf(MeCp)₂Me* + CH₄.", "r²SCAN+rVV10": 1.61, "rev-vdW-DF2": 1.71, "optB88-vdW": 1.3, "HSE06-D3(BJ)": 1.77, "ωB97M-V": 1.53}], "agreement": {"margin": 0.1, "all methods": {"on_each_member's_sign": {"agree": 2, "disagree": 0}, "on_each_pair's_order": {"agree": 1, "disagree": 0}}, "rev-vdW-DF2 against r²SCAN+rVV10": {"on_each_member's_sign": {"agree": 2, "disagree": 0}, "on_each_pair's_order": {"agree": 1, "disagree": 0}, "mean_difference": 0.105, "mean_absolute_difference_as_percent_of_the_mean_size": 8.3, "mean_absolute_difference_in_changes_between_members_as_percent_of_their_mean_size": 1.4}, "optB88-vdW against r²SCAN+rVV10": {"on_each_member's_sign": {"agree": 2, "disagree": 0}, "on_each_pair's_order": {"agree": 1, "disagree": 0}, "mean_difference": -0.28, "mean_absolute_difference_as_percent_of_the_mean_size": 22.1, "mean_absolute_difference_in_changes_between_members_as_percent_of_their_mean_size": 8.7}, "HSE06-D3(BJ) against r²SCAN+rVV10": {"on_each_member's_sign": {"agree": 2, "disagree": 0}, "on_each_pair's_order": {"agree": 1, "disagree": 0}, "mean_difference": 0.095, "mean_absolute_difference_as_percent_of_the_mean_size": 7.5, "mean_absolute_difference_in_changes_between_members_as_percent_of_their_mean_size": 18.8}, "ωB97M-V against r²SCAN+rVV10": {"on_each_member's_sign": {"agree": 2, "disagree": 0}, "on_each_pair's_order": {"agree": 1, "disagree": 0}, "mean_difference": -0.06, "mean_absolute_difference_as_percent_of_the_mean_size": 4.7, "mean_absolute_difference_in_changes_between_members_as_percent_of_their_mean_size": 5.8}}}]}